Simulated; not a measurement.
{"film": "amorphous In–Ga–Zn oxide (In:Ga:Zn = 4:1:1)", "defect": "an added O₂ molecule", "series": "O₂ molecules in amorphous In–Ga–Zn oxide (In:Ga:Zn = 4:1:1), from site to site", "method": "Plane-wave PAW DFT in our DFT code, at the one k-point (¼, ¼, ¼) and at the film's own fixed lattice. r²SCAN found the structures, with the middle of a smooth cutoff at 330 eV in the searches and then at 540 eV. HSE06, DD-PBE0 and HISS are single points at those structures, at 510 eV. DD-PBE0 has 1/ε∞ = 0.257 of exact exchange, by the film's calculated ε∞, and HISS is a double range-separated hybrid. An even number of electrons was relaxed without spin, and then tested for a lower magnetic state in r²SCAN, but not in the hybrids. \"HSE06, relaxed\" is no single point, but has each structure converged again in HSE06. At each charge DFT relaxed starting structures about the site. Where a first round of those gave a form of the wanted sort, with an even number of electrons, a learned potential proposed more. The lowest form of that sort was taken, which needn't be the lowest in the cell. Where hops were searched, it then settled, step by step, into any lower minimum that it reaches with its charge kept, either over less than 0.2 eV or, if that minimum is no hop away, by a way no higher than its lowest hop. The film wasn't annealed about it. The two added O stay bonded: as a molecule at 0, a superoxide at −1 and a peroxide at −2. Unlike other even forms, the molecule was relaxed with spin, as a triplet, and has to keep at least 1.4 of its spin of 2 on its own atoms. Two separate added O may lie lower, and so may the charge −4, as two oxide ions. The first starts lay within about 3.5 Å of the chosen O, and were followed wherever they relaxed to. No dispersion correction was added, which would lower a molecule's energy in the film. Its turning and rattling are treated as harmonic vibrations, which is crude in a wide void. A hop moves the defect by over 1.5 Å, or changes which anions are bonded to each other. It keeps its charge all the way, and in r²SCAN has a barrier back of at least 0.15 eV. Ways on which the charge leaves for a band weren't aimed at, and don't count. A hop may only cross the void that it's in, and leaving that can take several times as much, so the lowest doesn't show how mobile it is. It starts beside its cell's widest void, so the barriers to leaving that are probably higher than those between narrower places. Only the triplet's moves to other voids were aimed at, and at most sites only to those in which the molecule has at least 1.6 of its spin. That shuts out narrow voids, and any where it shares its spin with the film's O. A way counts if it keeps 1.4 at every minimum, though it may have less at a saddle. Splitting, or bonding to the film's O as a singlet, may be easier. A hop's barrier is r²SCAN's highest saddle over the start, with no zero-point energy or correction for images. Where it has several, those within 0.1 eV of that one were tested too, and some lower ones, as where its prefactor is large. Its rate adds the waiting time over any of them that lengthens the wait by a quarter or more in some method. An untested one may still be the slowest. A rate is along that one way, and counts no time in any minimum but the start. A hop's end may fall further. A single hop may be undone, so these aren't the activation energies of diffusion. Climbing-image nudged elastic bands (NEBs) ran towards the likeliest neighbouring minima. A saddle was sought at each hump, and any that converged was relaxed down both sides, until saddles, or NEBs with no hump, joined the two ends, or a few rounds had run. The lowest hops found are given, with each sort of end in turn. Rates are from harmonic transition-state theory with quantum modes and no thermal expansion, times Skodje and Truhlar's tunnelling factor for a parabolic barrier. A prefactor is one saddle's rate divided by exp(−barrier/kT), so it includes the zero-point energy, which the barrier leaves out. Every method's rate has r²SCAN's prefactor, in which any other mode within 15 cm⁻¹ of zero counts as 15. The modes are the whole cell's, at the lower cutoff. Structures and charges are r²SCAN's. A way that was still unjoined after a few rounds of NEBs was dropped, unless those put it under every joined hop, in which case more were run. In, Ga and Zn count as bonded to O, F or N within 2.65, 2.35 and 2.5 Å, and to Cl within 0.35 more. Two anions are bonded within 2.1 Å, or 2.3 with Cl. A metal's count of O leaves out an added O₂. Its bond to O is broken or made if it passes that length by 0.15 Å on both sides.", "film's_making": "The film is modelled by 7 cubic, periodic and stoichiometric cells of 174 atoms, with no surface and no hydrogen of their own. A learned potential cooled each from a melt, at 10 K/ps from 1,900 to 700 K, at no pressure. 1 more of this film's cells was dropped for beginning to crystallise. r²SCAN relaxed the cells to zero pressure, though a cube keeps a shear stress of about 1 GPa, and aged them: it put a vacancy (neutral, and +2) or a proton at each O, or a hydride beside each metal atom, relaxed, undid that and relaxed again, and kept any form that was over 0.04 eV lower with no O–O or metal–metal bond. A wider search can still find lower ones. A sputtered or ALD film isn't made so, and its structure may differ.", "known_errors": "At 14 sites of seven such defects in two compositions, r²SCAN's search was repeated with about twice the starts and paths. Two, of F and Cl in an O's place, found lower starts and hadn't ended. Of the others' 14 lowest barriers, eight stayed within 0.05 eV, and six fell, by 3 to 23%, so a lower hop is often missed. Converged again in cells four times as large, in r²SCAN at the lower cutoff, 13 barriers moved by 0.06 eV (root mean square; 4% of their mean), and one of them by about 20%. Another, which moves 26 atoms, didn't converge there. At the same structures, 94 r²SCAN barriers, none of them O₂'s, differed in VASP by 0.05 eV (root mean square; 4% of their mean), and the oxide ion's by 9%. Against the RPA at the same structures, 131 barriers of F, Cl, N₂ and the oxide ion differed by 8% in r²SCAN, 4% in HSE06, 5% in DD-PBE0 and 14% in HISS (root mean squares, over their mean of 1.3 eV). These defects' prefactors weren't tested, and nor was the harmonic approximation.", "lab_check": "We know of no measured barrier or rate that is surely this defect's, so these values are unchecked.", "cell": {"atoms": "In48 Ga12 Zn12 O102", "side_Å": 13.17, "film's_density_g/cm³": 6.37}, "site": "cell 5, site 124, an O that was chosen beside its cell's widest void", "charges": [{"charge": "0", "start": {"it_is": "a triplet O₂ molecule", "bonds": ["O–O at 1.216 Å"], "its_anions": [{"atom": "O", "its_metals_(and_how_many_O_each_has)": "none", "Bader_charge_e": -0.13, "spin": 0.84}, {"atom": "O", "its_metals_(and_how_many_O_each_has)": "none", "Bader_charge_e": -0.01, "spin": 0.97}]}, "other_charges'_lowest_forms,_with_electrons_at_the_conduction_edge": {"−1": {"away_Å": 0.8, "over_this_start,_with_that_move_but_no_barrier_eV": {"r²SCAN": -0.33, "HSE06": -0.55, "DD-PBE0": -0.9, "HISS": -1.1, "HSE06, relaxed": -0.57}}, "−2": {"away_Å": 1.2, "over_this_start,_with_that_move_but_no_barrier_eV": {"r²SCAN": 0.02, "HSE06": -0.37, "DD-PBE0": -1.05, "HISS": -1.39, "HSE06, relaxed": -0.45}}}, "search": "12 relaxations at neighbouring places, 6 NEBs and 2 saddles, some of which may be the same", "hops": [{"hop": "O₂ moves to another place", "its_move_Å": 4.95, "saddles_on_the_way": 2, "film's_change": {"furthest_move": "O by 5.13 Å", "move_over_0.5_Å": "4 O"}, "saddle": {"its_unstable_mode_moves_most": "O", "bonds": ["O–O at 1.227 Å"], "its_anions": [{"atom": "O", "its_metals_(and_how_many_O_each_has)": "In at 2.42 Å (5 O)", "Bader_charge_e": -0.12, "spin": 0.83}, {"atom": "O", "its_metals_(and_how_many_O_each_has)": "Zn at 2.36 Å (4 O), In at 2.55 Å (5 O)", "Bader_charge_e": -0.17, "spin": 0.75}], "moving_O's_metals": "Ga at 1.88 Å (4 O), In at 2.01 Å (5 O), In at 2.05 Å (5 O)", "atoms_within_3.5_Å_of_the_moving_O_xyz": "O 0.00 0.00 0.00; Ga -0.60 -1.27 -1.25; In 1.97 0.24 -0.26; In -0.94 1.81 0.09; O 1.25 2.25 0.10; O -1.65 -1.99 0.10; O 1.18 -1.81 -1.44; O -1.99 0.68 1.63; O -1.68 -0.34 -2.39; In -0.53 -0.10 3.01; Zn -3.07 -0.65 0.64; O 1.12 1.31 2.93", "imaginary_wavenumber_cm⁻¹": 51}, "end": {"it_is": "a triplet O₂ molecule", "bonds": ["O–O at 1.221 Å"], "its_anions": [{"atom": "O", "its_metals_(and_how_many_O_each_has)": "none", "Bader_charge_e": -0.12, "spin": 0.83}, {"atom": "O", "its_metals_(and_how_many_O_each_has)": "Zn at 2.20 Å (4 O)", "Bader_charge_e": -0.14, "spin": 0.79}]}, "end_over_the_start_eV": {"r²SCAN": 1.99, "HSE06": 2.2, "DD-PBE0": 2.2, "HISS": 2.3, "HSE06, relaxed": 2.18}, "barrier_eV": {"r²SCAN": 2.92, "HSE06": 3.0, "DD-PBE0": 2.99, "HISS": 2.88, "HSE06, relaxed": 2.97}, "barrier's_range_across_methods": {"eV": 0.11, "percent_of_their_mean": 4}, "zero-point_change_eV": 0.08, "rates": {"100 °C": {"prefactor_THz": 0.97, "log10_of_the_rate_per_second": {"r²SCAN": -27.5, "HSE06": -28.5, "DD-PBE0": -28.3, "HISS": -26.9, "HSE06, relaxed": -28.1}, "range_in_decades": 1.5}, "250 °C": {"prefactor_THz": 1.5, "log10_of_the_rate_per_second": {"r²SCAN": -16.0, "HSE06": -16.7, "DD-PBE0": -16.6, "HISS": -15.6, "HSE06, relaxed": -16.4}, "range_in_decades": 1.1}, "400 °C": {"prefactor_THz": 1.8, "log10_of_the_rate_per_second": {"r²SCAN": -9.6, "HSE06": -10.2, "DD-PBE0": -10.1, "HISS": -9.3, "HSE06, relaxed": -9.9}, "range_in_decades": 0.9}}}], "notes": ["In r²SCAN, HSE06, DD-PBE0, HISS and relaxed HSE06, another charge's lowest form lies under the top of every hop that was found, so it may sooner change its charge in a film that has free electrons. Doing so in place may take more."]}], "note_on_the_runs": "A run of rough relaxations has up to four, with the time of all and the steps of the longest.", "run_times": ["rough r²SCAN relaxations of a search, in our DFT code, 3 runs (176 atoms): 1,366 to 2,106 s each on 8 vCPUs (AMD EPYC, Intel Xeon).", "rough r²SCAN bands, with their saddles and descents, in our DFT code, 6 runs (176 atoms): 750 to 13,024 s each on 8 vCPUs (AMD EPYC, Intel Xeon).", "r²SCAN saddle search and single point, in our DFT code (176 atoms): 1,916 s on 16 vCPUs (Intel Xeon).", "single points in HSE06, DD-PBE0, HISS, with the search for lower states, in our DFT code, 2 runs (176 atoms): 8,428 to 10,412 s each on 32 vCPUs (AMD EPYC, Intel Xeon).", "HSE06 saddle search and single point, in our DFT code (176 atoms): 5,213 s on 32 vCPUs (Intel Xeon).", "r²SCAN relaxation and single point, in our DFT code (176 atoms): 330 s on 16 vCPUs (AMD EPYC).", "HSE06 relaxation and single point, in our DFT code (176 atoms): 3,907 s on 32 vCPUs (Intel Xeon).", "the whole cell's rough r²SCAN force constants, by finite differences, in our DFT code, 2 runs (176 atoms): 16,057 to 19,381 s each on 8 vCPUs (AMD EPYC, Intel Xeon)."]}